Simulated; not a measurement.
{"reaction": "IrF6 + Al(C2H5)3 → Ir(C2H5)F5 + Al(C2H5)2F", "what": "Exchange of ligands in the gas: F on Ir changes places with C2H5 on the Al of Al(C2H5)3.", "about": "One reaction of two uncharged molecules in the gas. The first is a precursor for atomic layer or chemical vapour deposition, a fragment of one or the product of its earlier exchanges, and the other a co-reactant, etchant, by-product or radical that it may meet. Such reactions run where doses overlap, and are only analogues of those on a surface. The reaction was listed by rule, so the same pair may react faster in another way, and its molecules may never have been made. Each is taken as a monomer, though some, such as BH3 and many of Al's, dimerise. Formulas show which atoms are joined, and no multiple bonds.", "method": {"program": "PySCF 2.15.1, in Gaussian basis sets with density fitting. Elements beyond Kr have scalar-relativistic core potentials, and lighter ones no relativity.", "search": "The learned potential OrbMol-v2 searched each molecule's shapes, conformers and spins. It sought the path from random guesses with the bonds half made, and by drawing the free molecules together, and followed each saddle down on both sides. Isomers of one complex are taken to interconvert freely.", "structures": "The lowest few forms of each molecule and the lowest path's saddles were relaxed in ωB97X-D3(BJ), in def2-TZVP with def2-SVP on C and H. So were that path's intermediates, and the reactants' complex and the deepest one where the potential binds them by over 34 kJ/mol, in one whole spin. That functional also gave the harmonic vibrations (by finite differences), the dipoles, the Mayer bond orders and the Hirshfeld charges, whose free atoms are spherical, spin-restricted Hartree–Fock ones.", "energies": "Single points on those structures in def2-TZVPD, with no counterpoise correction. ωB97M-V is the main method, and each molecule has the spin that is lowest in it. Open shells are unrestricted, and so is a singlet saddle, pair's complex or molecule with a partly filled d shell, where ωB97X-D3(BJ) finds that lower. Those states were tested for stability only in that functional, from which the others start. The d⁰ molecules of Cr, Ru and Os were tested too, unless a doubt says otherwise, but are taken as open shells only where all four functionals prefer that by 8 kJ/mol or more, since exact exchange favours it. Other singlet molecules are restricted and untested. r²SCAN has no exact exchange, and usually puts barriers too low. Spin–orbit coupling is left out, but for the levels of free O, OH and halogen atoms, which are from separate first-order PBE0 runs in our DFT code.", "CCSD(T)": "On restricted Hartree–Fock orbitals with a frozen core, in def2-TZVPP, plus MP2's change on going to def2-QZVPP. It isn't extrapolated to a complete basis. Transition metals' outer s and p shells, and the d shells of Ga to Br and In to I, are correlated in these valence bases with no counterpoise correction, which overbinds their saddles and complexes (by up to 26 kJ/mol, or 39%, in a few tests in MP2).", "thermal_terms": "Ideal gases at 1 bar, of rigid rotors with unscaled harmonic vibrations, each in one conformer. The entropy of modes under about 100 cm⁻¹ is damped by Grimme's formula. All the methods share these terms.", "rates": "Transition-state theory from the free reactants over each saddle, with Eckart's tunnelling. That is in series with their meeting, as hard spheres 5 Å across, and with the products' parting, by detailed balance with such a meeting (or for a single product, with its falling apart at kT/h). They're forward rates, in the limit of high pressure, with any complex in a steady state. An error of 10 kJ/mol changes one eightfold at 300 °C. The shared entropies' error can be tenfold too, and isn't in the spread."}, "known_errors": ["Against measurements on small molecules, ωB97M-V missed three of our five marks. Its reaction enthalpies are off by 7 kJ/mol on average (8%) in 27 cases with no transition metal, which passed, and by 20 (24%) in 14 with one, which missed. Its 16 rates of abstraction are off threefold on average, which passed. Its 12 other rates are off twentyfold, and their changes between like cases by 106%, which missed. The worst are its only two of transition metals: Ti(NMe2)4 with NH3 is ten million times too slow, for no known reason, and Fe(CO)4 with H2, which changes spin, 20,000 times too fast. Its 20 activation energies are off by 7 kJ/mol (42%), which missed. In that order CCSD(T), which lacks that Ti case, is off by 6%, 16%, elevenfold, eightfold and 21%. Four more cases have no calculated rate. Nearly all the rates are of silanes and germanes, and none is of Mo, W, Ru, Rh or Ir, nor of an exchange between centres, a silylation, an addition to an oxo or a transfer of O.", "In 47 random cases with a rate, most of them small, a separate search from other random starts gave one over ten times higher in 1 (2%), by 300,000 times, and over ten times lower in 2.", "DFT refines only the potential's lowest saddle for a stage, unless that fails. "], "molecules": {"IrF6": {"spin": "quartet", "reacting_bonds": ["Ir–F 1.83 Å, order 0.96"], "charges_e": ["Ir +0.87"], "dipole_D": 0.0, "symmetry_number": 24}, "Al(C2H5)3": {"spin": "singlet", "reacting_bonds": ["Al–C 1.96 Å, order 1.03"], "charges_e": ["Al +0.57"], "dipole_D": 0.0, "symmetry_number": 3}, "Ir(C2H5)F5": {"spin": "quartet", "other_spins_over_it_kJ_mol": {"doublet": {"ωB97M-V": 2.4, "PW6B95-D3(BJ)": 8.6, "PBE0-D3(BJ)": 22.9, "r²SCAN-D4": 48.4}}, "reacting_bonds": ["Ir–C 2.08 Å, order 0.93"], "charges_e": ["Ir +0.78"], "dipole_D": 4.55, "symmetry_number": 1}, "Al(C2H5)2F": {"spin": "singlet", "reacting_bonds": ["Al–F 1.67 Å, order 1.06"], "charges_e": ["Al +0.63"], "dipole_D": 1.93, "symmetry_number": 1}}, "reaction_enthalpy_at_298_K_kJ_mol": {"ωB97M-V": -234.6, "PW6B95-D3(BJ)": -232.4, "PBE0-D3(BJ)": -222.0, "r²SCAN-D4": -214.9, "CCSD(T)": -248.6, "range": "33.7 kJ/mol, 15% of their mean size", "signs": "agree"}, "of_which_zero_point_kJ_mol": 1.3, "reaction_entropy_at_298_K_J_mol_K": 39.2, "ωB97M-V_reaction_free_energy_at_1_bar_kJ_mol": {"100 °C": -249.2, "200 °C": -252.9, "300 °C": -256.6, "400 °C": -260.3}, "paths": [{"whole_spin": "quartet", "tries": 308, "path": "The lowest that one search found. A lower one may exist.", "another_search": "Those tries were in two searches, and the other's path is 0.0 powers of ten slower at 300 °C in ωB97M-V.", "stages": [{"saddle_between": "the reactants' complex and an intermediate that of the reacting bonds has only the old Ir–F and the new Al–F, by descents on the potential, whose saddle is like this one", "imaginary_mode_cm-1": "88i", "enthalpy_over_the_free_reactants_at_298_K_kJ_mol": {"ωB97M-V": -260.5, "PW6B95-D3(BJ)": -254.1, "PBE0-D3(BJ)": -230.1, "r²SCAN-D4": -206.4, "range": "54.1 kJ/mol, 23% of their mean size", "signs": "agree"}, "of_which_zero_point_kJ_mol": -0.4, "entropy_at_298_K_J_mol_K": -155.3, "parting": ["Ir–F 2.01 Å, order 0.40", "Al–C 2.29 Å, order 0.52"], "forming": ["Ir–C 4.32 Å, order 0.00", "Al–F 1.83 Å, order 0.59"], "other_bonds_between_the_two": ["F–Al 2.54 Å, order 0.15"], "charge_on_the_first_reactants_atoms_e": -0.35, "spin_on_them": 2.0, "structure_Å": "Ir 0.00 0.00 0.00; F 1.49 0.22 1.05; F 0.23 1.70 -0.74; F 0.98 -0.67 -1.41; F -1.09 0.60 1.58; F -0.31 -1.70 0.85; F -1.59 -0.21 -0.90; Al -1.33 -0.63 2.92; C -2.64 -2.43 2.41; H -1.72 -3.04 2.40; H -3.23 -2.50 3.33; C -3.37 -2.25 1.12; H -3.99 -3.15 0.93; H -2.69 -2.13 0.27; H -4.06 -1.39 1.15; C 0.29 -1.19 3.83; H 1.02 -0.36 3.80; H 0.77 -2.02 3.28; C 0.00 -1.61 5.28; H -0.73 -2.44 5.34; H 0.91 -1.94 5.81; H -0.43 -0.77 5.86; C -2.81 0.24 3.90; H -3.00 -0.34 4.82; H -2.29 1.16 4.23; C -4.12 0.59 3.19; H -4.75 1.26 3.81; H -3.94 1.11 2.23; H -4.72 -0.30 2.98"}, {"imaginary_mode_cm-1": "201i", "enthalpy_over_the_free_reactants_at_298_K_kJ_mol": {"ωB97M-V": -245.4, "PW6B95-D3(BJ)": -240.5, "PBE0-D3(BJ)": -210.8, "r²SCAN-D4": -203.6, "range": "41.8 kJ/mol, 19% of their mean size", "signs": "agree"}, "of_which_zero_point_kJ_mol": -0.6, "entropy_at_298_K_J_mol_K": -155.8, "parting": ["Ir–F 2.32 Å, order 0.20", "Al–C 4.28 Å, order 0.00"], "forming": ["Ir–C 2.92 Å, order 0.36", "Al–F 1.78 Å, order 0.66"], "other_bonds_between_the_two": ["F–Al 1.87 Å, order 0.50"], "charge_on_the_first_reactants_atoms_e": -0.24, "spin_on_them": 2.27, "structure_Å": "Ir 0.00 0.00 0.00; F 0.61 -0.54 1.83; F 1.70 -0.37 -0.67; F -0.53 -1.72 -0.31; F 0.43 1.72 0.44; F -1.77 -0.22 1.49; F -0.43 0.44 -1.76; Al -0.88 -0.69 2.95; C -1.14 -2.56 3.42; H -0.36 -2.84 4.15; H -2.09 -2.62 4.00; C -1.17 -3.57 2.26; H -1.34 -4.60 2.61; H -0.22 -3.57 1.71; H -1.96 -3.33 1.54; C -2.40 1.64 -0.30; H -3.02 0.74 -0.43; H -1.92 2.03 -1.20; C -2.64 2.54 0.85; H -1.78 3.19 1.05; H -3.49 3.21 0.59; H -2.92 2.00 1.76; C -0.78 0.76 4.25; H -1.81 1.02 4.55; H -0.32 0.36 5.17; C -0.03 2.03 3.80; H 0.00 2.80 4.59; H 1.01 1.81 3.52; H -0.51 2.49 2.92"}], "lowest_complexes_found": [{"what": "the products' complex", "enthalpy_over_the_free_reactants_at_298_K_kJ_mol": {"ωB97M-V": -584.1, "PW6B95-D3(BJ)": -568.4, "PBE0-D3(BJ)": -538.7, "r²SCAN-D4": -511.9, "range": "72.2 kJ/mol, 13% of their mean size", "signs": "agree"}, "entropy_at_298_K_J_mol_K": -135.9, "parting": ["Ir–F 3.95 Å, order 0.00", "Al–C 4.78 Å, order 0.00"], "forming": ["Ir–C 2.04 Å, order 0.95", "Al–F 1.67 Å, order 1.07"], "other_bonds_between_the_two": ["F–Al 1.76 Å, order 0.73", "F–Al 1.92 Å, order 0.47"], "charge_on_the_first_reactants_atoms_e": -0.53, "spin_on_them": 2.03}, {"what": "an intermediate that of the reacting bonds has only the old Ir–F and the new Al–F", "enthalpy_over_the_free_reactants_at_298_K_kJ_mol": {"ωB97M-V": -360.1, "PW6B95-D3(BJ)": -350.0, "PBE0-D3(BJ)": -299.2, "r²SCAN-D4": -259.2, "range": "100.9 kJ/mol, 32% of their mean size", "signs": "agree"}, "entropy_at_298_K_J_mol_K": -136.4, "parting": ["Ir–F 2.13 Å, order 0.28", "Al–C 2.60 Å, order 0.34"], "forming": ["Ir–C 4.33 Å, order 0.00", "Al–F 1.81 Å, order 0.70"], "other_bonds_between_the_two": ["F–Al 1.85 Å, order 0.62", "F–Al 1.84 Å, order 0.63"], "charge_on_the_first_reactants_atoms_e": -0.63, "spin_on_them": 1.04}, {"what": "the reactants' complex", "enthalpy_over_the_free_reactants_at_298_K_kJ_mol": {"ωB97M-V": -297.6, "PW6B95-D3(BJ)": -287.3, "PBE0-D3(BJ)": -261.3, "r²SCAN-D4": -240.2, "range": "57.4 kJ/mol, 21% of their mean size", "signs": "agree"}, "entropy_at_298_K_J_mol_K": -147.4, "parting": ["Ir–F 2.00 Å, order 0.45", "Al–C 1.95 Å, order 1.10"], "forming": ["Ir–C 4.09 Å, order 0.00", "Al–F 1.89 Å, order 0.51"], "other_bonds_between_the_two": ["F–Al 1.96 Å, order 0.43"], "charge_on_the_first_reactants_atoms_e": -0.22, "spin_on_them": 2.01}]}], "rates": {"°C": [100, 200, 300, 400], "log10_rate_constant_cm3_per_molecule_and_s": {"ωB97M-V": [-9.6, -9.6, -9.5, -9.5], "PW6B95-D3(BJ)": [-9.6, -9.6, -9.5, -9.5], "PBE0-D3(BJ)": [-9.6, -9.6, -9.5, -9.5], "r²SCAN-D4": [-9.6, -9.6, -9.5, -9.5], "range": [0.0, 0.0, 0.0, 0.0]}, "ωB97M-V_log10_chance_per_collision": [0.0, 0.0, 0.0, 0.0], "ωB97M-V_limited_at_300_°C_by": "the reactants' meeting, so this is only a ceiling, and the need to line up can make the real rate far lower", "ωB97M-V_tunnelling_factor_at_the_highest_saddle": [1.0, 1.0, 1.0, 1.0]}, "doubts": ["An open 5d shell has strong spin–orbit coupling, which is left out, and can move these energies by tens of kJ/mol.", "Some of these results are doubtful; see the notes after them."], "notes_on_the_results": {"doubts": ["Its highest saddle lies below the free reactants in electronic energy, where transition-state theory overstates the rate. No barrier was sought on the way into the complex before it.", "At 100 °C and 1 bar a complex's free energy in ωB97M-V is 283 kJ/mol under both the free reactants' and the products'. So once collisions have cooled it the pair can be held there, and the products may come far more slowly than this rate, which counts only free reactants."]}, "run_times": ["search over shapes, conformers and spins, with the learned potential OrbMol-v2, 4 runs (7 to 22 atoms): 30 to 98 s each on 4 vCPUs (AMD EPYC, Intel Xeon).", "ωB97X-D3(BJ) relaxations and vibrations, and single points in four functionals, in PySCF (7 atoms): 3,245 s on 16 vCPUs (AMD EPYC).", "ωB97X-D3(BJ) relaxations and vibrations, and single points in four functionals, in PySCF, 3 runs (13 to 22 atoms): 487 to 5,535 s each on 8 vCPUs (AMD EPYC, Intel Xeon).", "search for a reaction's path, with the learned potential OrbMol-v2, 2 runs (29 atoms): 1,022 to 2,363 s each on 16 vCPUs (AMD EPYC, Intel Xeon).", "ωB97X-D3(BJ) saddle search and vibrations, and single points in four functionals, in PySCF, 3 runs (29 atoms): 8,744 to 22,679 s each on 16 vCPUs (AMD EPYC, Intel Xeon).", "ωB97X-D3(BJ) relaxation of a complex, its vibrations, and single points in four functionals, in PySCF, 5 runs (29 atoms): 10,033 to 11,782 s each on 16 vCPUs (AMD EPYC, Intel Xeon).", "CCSD(T) in a triple-zeta basis, and MP2 in that and a quadruple-zeta one, in PySCF, 2 runs (7 to 16 atoms): 998 to 3,029 s each on 16 vCPUs (AMD EPYC).", "CCSD(T) in a triple-zeta basis, and MP2 in that and a quadruple-zeta one, in PySCF, 2 runs (13 to 22 atoms): 1,993 to 19,931 s each on 32 vCPUs (AMD EPYC)."]}